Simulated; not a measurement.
{"series": "Ordered monolayers: R = butyl; hydroxylated α-Al₂O₃(0001), with 15.3 bridging OH per nm²; 3.41 molecules per nm²", "what_changes": "the head", "about": "These values are gathered from the members' own records, and the series may have further members that aren't given here. A pair of members is compared in the methods that have both. The methods disagree on it if two put it in opposite orders, each by more than any stated margin, and it's otherwise too close to tell if one is within that margin. Signs are counted likewise. A percentage is null where the mean size is within the margin. Agreement between methods doesn't show that they're right.", "quantities": [{"quantity": "the energy of the equation, per molecule, in eV", "methods_and_checks": ["Plane-wave PAW DFT in VASP 6.6.1, at 0 K with no vibrations. rev-vdW-DF2 relaxed the structures, and r²SCAN+rVV10, optB88-vdW and BEEF-vdW are single points on those. These calculations missed our marks against measured monolayers, as their changes of work function are off by 69 to 87%, mostly too negative, and their energies are unchecked. A second, harder search of 55 random layers found a packing over 0.1 eV lower for 3 of them, by up to 0.3 eV (16%). It moved their changes of work function, which depend strongly on the packing, by about 0.14 eV (12%) on average, and by up to 1.6 eV."], "members": [{"member": "O–H* + R–Si(OH)₃ → O–Si(OH)₂R* + H₂O", "rev-vdW-DF2": -0.75, "r²SCAN+rVV10": -0.77, "optB88-vdW": -0.94, "BEEF-vdW": -0.23}, {"member": "O–H* + R–SiMe₂(NMe₂) → O–SiMe₂R* + HNMe₂", "note": "This layer is overcrowded: in rev-vdW-DF2 that of 2.56 per nm², at -0.63 eV a molecule, is lower even per area.", "rev-vdW-DF2": 0.25, "r²SCAN+rVV10": 0.14, "optB88-vdW": 0.04, "BEEF-vdW": 0.82}], "agreement": {"margin": 0.1, "all methods": {"on_each_member's_sign": {"agree": 1, "disagree": 0, "too_close_to_tell": 1}, "on_each_pair's_order": {"agree": 1, "disagree": 0}}, "r²SCAN+rVV10 against rev-vdW-DF2": {"on_each_member's_sign": {"agree": 2, "disagree": 0}, "on_each_pair's_order": {"agree": 1, "disagree": 0}, "mean_difference": -0.065, "mean_absolute_difference_as_percent_of_the_mean_size": 13.0, "mean_absolute_difference_in_changes_between_members_as_percent_of_their_mean_size": 9.0}, "optB88-vdW against rev-vdW-DF2": {"on_each_member's_sign": {"agree": 1, "disagree": 0, "too_close_to_tell": 1}, "on_each_pair's_order": {"agree": 1, "disagree": 0}, "mean_difference": -0.2, "mean_absolute_difference_as_percent_of_the_mean_size": 40.0, "mean_absolute_difference_in_changes_between_members_as_percent_of_their_mean_size": 2.0}, "BEEF-vdW against rev-vdW-DF2": {"on_each_member's_sign": {"agree": 2, "disagree": 0}, "on_each_pair's_order": {"agree": 1, "disagree": 0}, "mean_difference": 0.545, "mean_absolute_difference_as_percent_of_the_mean_size": 109.0, "mean_absolute_difference_in_changes_between_members_as_percent_of_their_mean_size": 5.0}}}, {"quantity": "the change of work function, in eV", "methods_and_checks": ["Plane-wave PAW DFT in VASP 6.6.1, at 0 K with no vibrations. rev-vdW-DF2 relaxed the structures, and r²SCAN+rVV10, optB88-vdW and BEEF-vdW are single points on those. These calculations missed our marks against measured monolayers, as their changes of work function are off by 69 to 87%, mostly too negative, and their energies are unchecked. A second, harder search of 55 random layers found a packing over 0.1 eV lower for 3 of them, by up to 0.3 eV (16%). It moved their changes of work function, which depend strongly on the packing, by about 0.14 eV (12%) on average, and by up to 1.6 eV."], "members": [{"member": "O–H* + R–Si(OH)₃ → O–Si(OH)₂R* + H₂O", "rev-vdW-DF2": 1.61, "r²SCAN+rVV10": 1.67, "optB88-vdW": 1.61, "BEEF-vdW": 1.63}, {"member": "O–H* + R–SiMe₂(NMe₂) → O–SiMe₂R* + HNMe₂", "note": "This layer is overcrowded: in rev-vdW-DF2 that of 2.56 per nm², at -0.63 eV a molecule, is lower even per area.", "rev-vdW-DF2": 0.42, "r²SCAN+rVV10": 0.48, "optB88-vdW": 0.43, "BEEF-vdW": 0.45}], "agreement": {"margin": 0.3, "all methods": {"on_each_member's_sign": {"agree": 2, "disagree": 0}, "on_each_pair's_order": {"agree": 1, "disagree": 0}}, "r²SCAN+rVV10 against rev-vdW-DF2": {"on_each_member's_sign": {"agree": 2, "disagree": 0}, "on_each_pair's_order": {"agree": 1, "disagree": 0}, "mean_difference": 0.06, "mean_absolute_difference_as_percent_of_the_mean_size": 5.9, "mean_absolute_difference_in_changes_between_members_as_percent_of_their_mean_size": 0.0}, "optB88-vdW against rev-vdW-DF2": {"on_each_member's_sign": {"agree": 2, "disagree": 0}, "on_each_pair's_order": {"agree": 1, "disagree": 0}, "mean_difference": 0.005, "mean_absolute_difference_as_percent_of_the_mean_size": 0.5, "mean_absolute_difference_in_changes_between_members_as_percent_of_their_mean_size": 0.8}, "BEEF-vdW against rev-vdW-DF2": {"on_each_member's_sign": {"agree": 2, "disagree": 0}, "on_each_pair's_order": {"agree": 1, "disagree": 0}, "mean_difference": 0.025, "mean_absolute_difference_as_percent_of_the_mean_size": 2.5, "mean_absolute_difference_in_changes_between_members_as_percent_of_their_mean_size": 0.8}}}]}